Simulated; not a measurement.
{"formula": "Ag3AsO4", "space_group": "C2/c", "property": "elastic stiffness", "method": {"name": "r²SCAN, from the stresses under strains of about 1% with the atoms relaxed, at 0 K", "program": "dft", "known_error": "In our tests of r²SCAN on semiconductors and insulators without moments, the bulk modulus was typically 6% from the measured one (167 crystals), and the shear modulus 4%, mostly too high (57)."}, "notes": ["The constants are the independent ones, in Voigt's notation, with x along a and y in the plane of a and b.", "The first three moduli are a polycrystal's, as Hill's means of Reuss's and Voigt's bounds, and they give the sound speeds and the Debye temperature. The hydrostatic bulk modulus is a single crystal's, in the limit of zero pressure. The minimum conductivity is Cahill's estimate of what vibrations alone would carry in the same solid fully disordered, at high temperature, and isn't the crystal's.", "An elastically stable crystal can still have unstable vibrations.", "The remaining notes are on the crystal's structure and ground state.", "r²SCAN puts Cu's and Ag's filled d levels too high, so such a compound's gap is typically 0.8 to 1.5 eV too narrow, and can close."], "values": {"bulk_modulus_GPa": 74.5, "shear_modulus_GPa": 13.7, "young_modulus_GPa": 38.8, "poisson_ratio": 0.41, "elastically_stable": true, "elastic_constants_GPa": {"C11": 67.3, "C12": 63.2, "C13": 68.5, "C22": 96.9, "C23": 88.0, "C33": 138, "C44": 11.8, "C55": 16.6, "C66": 19.3, "C15": -0.9, "C25": 1.3, "C35": 4.7, "C46": 5.8}, "density_g_per_cm3": 6.54, "hydrostatic_bulk_modulus_GPa": 66.5, "bulk_modulus_bounds_GPa": [66.5, 82.4], "shear_modulus_bounds_GPa": [12.4, 15.1], "universal_anisotropy_index": 1.3, "bulk_over_shear_modulus": 5.42, "young_moduli_along_x_y_z_GPa": [23.6, 29.4, 52.5], "linear_compressibilities_along_x_y_z_per_TPa": [13.9, 2.28, -1.12], "longitudinal_sound_speed_km_per_s": 3.77, "transverse_sound_speed_km_per_s": 1.45, "mean_sound_speed_km_per_s": 1.64, "debye_temperature_K": 200, "minimum_lattice_thermal_conductivity_W_per_m_K": 0.62}, "measured": ["Measured on Ag3AsO4 (P-43n): density 6.66 g/cm³ (298 K).", "Measured on Ag3AsO4 (P-43n): density 6.657 g/cm³.", "Measured on Ag3AsO4 (phase not stated): density 6.657 g/cm³ (298 K, cubic)."], "structure": {"cell": {"a": 10.14, "b": 4.985, "c": 10.296, "beta": 115.47}, "sites": [["Ag", "4a", 0, 0, 0], ["Ag", "8f", 0.2348, 0.4473, 0.0924], ["As", "4e", 0, 0.5202, 0.25], ["O", "8f", 0.0897, 0.3252, 0.3973], ["O", "8f", 0.1214, 0.2841, 0.7195]], "relaxed_in": "r²SCAN", "starting_structure": "a guess, made by putting other elements into another crystal's structure, and relaxing or resizing it with learned potentials"}, "ground_state": {"method": "r²SCAN", "program": "dft", "energy_above_hull_meV_per_atom": 0, "magnetic_order": "none"}, "run_times": {"this_property": ["r²SCAN relaxation in a fixed cell for the elastic constants, 9 runs (16 atoms, 12×12×12 k-mesh): from 1.8 min (1 step) to 14 min (8 steps) on 16 vCPUs (AMD EPYC), summing to 73 min.", "r²SCAN single point for the elastic constants (16 atoms, 12×12×12 k-mesh): 60 s on 16 vCPUs (AMD EPYC).", "Together these used 20 vCPU-hours."]}}